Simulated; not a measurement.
{"formula": "LaCrSi2", "space_group": "Cmcm", "property": "Bader charges", "method": {"name": "r²SCAN, with Bader's analysis of the density", "program": "our DFT code", "known_error": "In our tests on over 100 crystals, our DFT code's and VASP's mean charges of an element differed by 0.01 e in the median, and by about 0.3 e at most, in perchlorates, where our DFT code's match a calculation with all the electrons."}, "notes": ["Sites are numbered by element in the order of the structure's list, and are given only where an element's atoms differ by 0.05 e or more.", "A Bader charge is not an oxidation state: in a salt it's usually smaller, and in an alloy it also counts how the atoms share the space.", "Our own script averages the atoms' charges, and gives any maximum of the density on a bond between two like atoms of a non-metal or metalloid to those atoms.", "Electrons between the atoms, as in an electride, count as an atom's unless the density has a maximum there.", "The remaining notes are on the crystal's structure and ground state.", "r²SCAN can give a metal moments that are too large, or that the real one lacks, and can choose the wrong order."], "values": {"mean_charges_e": {"La": 1.43, "Cr": 0.46, "Si": -0.94}, "charges_of_unlike_sites_e": {"Si1": -1.1, "Si2": -0.79}, "mean_basin_volumes_Å3": {"La": 21.7, "Cr": 14.3, "Si": 21.5}}, "structure": {"cell": {"a": 4.288, "b": 17.66, "c": 4.175}, "sites": [["La", "4c", 0, 0.1001, 0.25], ["Cr", "4c", 0, 0.7506, 0.25], ["Si", "4c", 0, 0.3294, 0.25], ["Si", "4c", 0, 0.4664, 0.25]], "relaxed_in": "r²SCAN", "starting_structure": "a guess, made by putting other elements into another crystal's structure, and relaxing or resizing it with learned potentials"}, "ground_state": {"method": "r²SCAN", "program": "our DFT code", "energy_above_hull_meV_per_atom": 0, "magnetic_order": "antiferromagnetic"}, "run_times": {"this_property": ["Our DFT code, r²SCAN single point with Bader charges (16 atoms, 288 k-points, spin-polarised): 48 s on 16 vCPUs (AMD EPYC)."]}}